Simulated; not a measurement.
{"formula": "Ba3CaRuO6", "space_group": "R-3c", "property": "effective masses", "method": {"name": "r²SCAN without spin–orbit coupling or phonons, as the bare bands' conductivity masses, averaged over each edge's carriers at 300 K", "program": "The DFT code and BoltzTraP2 26.3.1", "known_error": "We have no test on magnets or on bands as narrow as its electrons' and holes', whose masses depend strongly on the functional, and whose real carriers often hop as small polarons."}, "notes": ["A carrier's mass is the harmonic mean over directions.", "The distance to the next band is the least at one k-point, among the states within 0.1 eV of the edge.", "The moments are held in their order, which a real crystal may have lost at 300 K. Another order, even of nearly the same energy, can halve or double a heavy mass.", "Coordinates of k are in the reciprocal axes of the conventional cell.", "The remaining notes are on the crystal's structure and ground state.", "r²SCAN can choose the wrong magnetic order, or give one to a crystal that really has none."], "caution": "Some of these results are doubtful; see the notes after them.", "structure": {"cell": {"a": 10.308, "c": 11.613}, "sites": [["Ba", "18e", 0.361, 0, 0.25], ["Ca", "6a", 0, 0, 0.25], ["Ru", "6b", 0, 0, 0], ["O", "36f", 0.0198, 0.1686, 0.3956]], "relaxed_in": "r²SCAN", "starting_structure": "a guess, made by putting other elements into another crystal's structure, and relaxing or resizing it with learned potentials"}, "values": {"electron_mass_mₑ": 9.0, "electron_masses_by_direction_mₑ": {"in the ab plane": 8.1, "along c": 12}, "electron_density_of_states_mass_mₑ": 16, "effective_density_of_conduction_states_at_300_K_per_cm3": 1.6e+21, "conduction_bottom_at": "zone-boundary point k = (0.5, 0, 0.5)", "distance_to_the_next_conduction_band_of_its_spin_eV": 0.0, "hole_mass_mₑ": 3.7, "hole_masses_by_direction_mₑ": {"in the ab plane": 7.8, "along c": 1.8}, "hole_density_of_states_mass_mₑ": 3.5, "effective_density_of_valence_states_at_300_K_per_cm3": 1.7e+20, "valence_top_at": "Γ", "distance_to_the_next_valence_band_of_its_spin_eV": 0.7}, "ground_state": {"method": "r²SCAN", "program": "dft", "energy_above_hull_meV_per_atom": 0, "magnetic_order": "antiferromagnetic"}, "notes_on_the_results": {"notes": ["The conduction band comes within 0.02 eV of its bottom at Γ too.", "The gap of these bands, 0.42 eV, is well under HSE06's, 1.83, but HSE06 can overstate the gaps of such compounds, so either may be the nearer.", "The real crystal may be a metal, without these band edges.", "The remaining notes are on the crystal's structure and ground state.", "Without a U, the gap in r²SCAN of a compound with moments on an open d shell can be several times too narrow.", "The ground state leaves out spin–orbit coupling, which is strong on Ru, and can change or remove the moments, and with them the order and any gap."]}, "run_times": {"this_property": ["r²SCAN single point with band energies, 5 runs (22 atoms, 112 k-points, spin-polarised): from 17 s (bands at 32 k-points) to 98 s (bands at 320 k-points) on 16 vCPUs (AMD EPYC), summing to 4.4 min.", "BoltzTraP2, band interpolation and Boltzmann transport (22 atoms, 6 bands, 245 irreducible k-points): 3 s on 4 vCPUs (AMD EPYC).", "Together these used 71 vCPU-minutes."]}}